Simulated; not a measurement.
{"material": "Fddd TiSi₂(111) on P2₁/c HfO₂(11-1)", "family": "metals on semiconductors and insulators", "design": {"substrate": "HfO2", "film": "TiSi2", "fit": 1}, "method": "One abrupt interface between two stoichiometric slabs in vacuum, at 0 K, with the film strained to the substrate. Each crystal was relaxed beforehand in r²SCAN+rVV10 in VASP. The learned potential PET-MAD ranked its faces and endings, and with D3 chose the arrangement, and but for a ferromagnet set the film's thinning and inner displacements and each slab's far face, which DFT holds as they are. r²SCAN+rVV10 in our DFT code (PAW, 480 eV, dipole correction) relaxed up to 6 Å on each side of the interface, and the same atoms of each slab alone, for up to three pairs of endings. The values are those of the pair with the highest work of separation less what its two cuts cost in the potential. Band edges are those of the unstrained bulk crystals in HSE06, plus any spin–orbit shift from r²SCAN in VASP, lined up by the atoms' potentials in each slab's middle, and followed to the interface along any field there.", "check_against_measurements": {"summary": "The barriers were compared with published measurements on 249 pairs, whatever face was measured and with a pair's two barriers related by its measured gap, and were 0.45 eV off for electrons and 0.53 for holes (root mean square), with the largest misses on wide gaps. Their differences between two substrates under one metal beat predicting none, though for electrons only narrowly without the gaps of over 5 eV, but those between two metals on one substrate didn't: they were 0.44 eV off against 0.38, though 70% of those measured at 0.2 eV or more had the right sign. The works were compared with those of 62 pairs, mostly from liquid drops on ceramics or glass and then raised by 28% (the median by which the solid metals' calculated surface energies exceed their liquids' measured surface tensions), and were 0.76 J/m² too high on average, most of all on nitrides, SiC and diamond, and their differences were worse than predicting none (1.04 against 0.54 J/m²). The dipole is unchecked. Where two metals' barriers were calculated to differ by 0.65 eV or more, the measured difference was typically a third of that, so a ranking of metals is the calculation's, and may not hold in real contacts. The 25 electron barriers that were calculated at 0.6 eV or less, with 1.5 eV or more for holes, were 0.5 eV too low on average. About a fifth of the library was added after this comparison: most of its magnets, ordered alloys and semimetals, every crystal of over 24 atoms, and those with Pr, Nd or a noble gas. Eleven electron barriers with those metals, seven of them Cr's, were then 0.77 eV off, or 0.43 without Cr on BN, which was 2.2 eV too low. Three more were stopped unfinished.", "properties": {"electron barrier": {"bar": "missed, with an error in a change of substrate of 0.63 eV, against a bar of 0.40 and 1.31 for predicting no change", "least_change_taken_as_resolved": "0.65 eV"}, "hole barrier": {"bar": "missed, with an error in a change of substrate of 0.80 eV, against a bar of 0.40 and 1.71 for predicting no change", "least_change_taken_as_resolved": "0.8 eV"}}, "failed": {"a barrier's change between two metals on one substrate": "an error of 0.44 eV, against a bar of 0.40 and 0.38 for predicting no change", "work of separation": "an error in a change of 1.04 J/m², against a bar of 0.45 and 0.54 for predicting no change"}}, "known_limit": "Against measurements of liquid metals on crystals with a gap, this method's works of separation did worse than predicting no change. They are those of ideal, clean faces, and can be many times the measured ones, above all on diamond, SiC and nitrides.", "warnings": ["Nothing tests whether the two crystals would react, or whether this interface could be grown. Other faces, endings or oxygen contents can give very different values."], "substrate": {"formula": "HfO2", "space_group": "P2_1/c", "lattice_lengths_A": [5.093, 5.17, 5.267], "face": "(11-1)", "cells_in_the_ending": 1, "outer_planes_before_relaxing": "O, O₂ at 0.5 Å, Hf₂O at 1.0 Å, Hf₂O at 1.4 Å", "hse06_gap_eV": 5.67, "spin_orbit_coupling_included": true, "bare_ionisation_energy_eV": 7.94, "bare_electron_affinity_eV": 2.28}, "film": {"formula": "TiSi2", "space_group": "Fddd", "lattice_lengths_A": [4.777, 8.226, 8.508], "face": "(111)", "cells_in_the_ending": 1, "outer_planes_before_relaxing": "Si, Si at 0.9 Å, Ti at 1.3 Å, Ti at 2.2 Å", "bare_work_function_eV": 4.6}, "fit": "4 cells of TiSi₂(111) on 2 of HfO₂(11-1), with [2-1-1] along [011], in 87.2 Å² and 240 atoms; the film is strained by +2.0% and −5.0% in the plane and +0.5% along its normal", "values": {"electron_barrier_eV": 1.34, "hole_barrier_eV": 4.33, "work_of_separation_J_per_m2": 0.9, "shortest_distance_across_A": 1.68, "interface_dipole_eV": 0.98}, "standard_errors": {}, "definitions": {"electron_barrier_eV": "The substrate's conduction edge less the Fermi level.", "hole_barrier_eV": "The Fermi level less the substrate's valence edge.", "work_of_separation_J_per_m2": "The energy to part the interface into two relaxed slabs, with the film still strained.", "shortest_distance_across_A": "The shortest distance between an atom of the substrate and one of the film.", "interface_dipole_eV": "How far joining raises the film's levels against the substrate's, from where a common vacuum level puts them."}, "search": ["the learned potential PET-MAD, with D3's dispersion, relaxed 32 placings, and has a work of separation of 1.19 J/m² for this one", "HfO₂ ends, before relaxing and in one cell of its face, in O, O₂ at 0.5 Å, Hf₂O at 1.0 Å, Hf₂O at 1.4 Å", "TiSi₂ ends, before relaxing and in one cell of its face, in Si, Si at 0.9 Å, Ti at 1.3 Å, Ti at 2.2 Å"], "other_endings": [], "bonding": "shortest distance across 1.68 Å (Si–O, the film's atom first); contacts within 1.17 times their covalent radii and 0.7 Å of both atoms' shortest: Si–O 4.6 per nm² at 1.68–1.90 Å, Si–Hf 1.1 per nm² at 3.01 Å, Ti–Hf 2.3 per nm² at 3.54–3.83 Å", "structure": {"cell_A": [[-3.485, 6.506, 0.0], [-9.918, -6.506, 0.0], [0.0, 0.0, 48.0]], "symbols": "O O O Hf O Hf Hf O Hf O O O O O O Hf O Hf Hf O Hf O O O O O O Hf O Hf Hf O Hf O O O O O O Hf O Hf Hf O Hf O O O O O O Hf O Hf Hf O Hf O O O O O O Hf O Hf Hf O Hf O O O O O O Hf O Hf Hf O Hf O O O O O O Hf O Hf Hf O Hf O O O O O O Hf O Hf Hf O Hf O O O O O O Hf O Hf Hf O Hf O O O O O O Hf O Hf Hf O Hf O O O O O O Hf O Hf Hf O Hf O O O Si Si Ti Ti Si Si Si Si Ti Ti Si Si Si Si Ti Ti Si Si Si Si Ti Ti Si Si Si Si Ti Ti Si Si Si Si Ti Ti Si Si Si Si Ti Ti Si Si Si Si Ti Ti Si Si Si Si Ti Ti Si Si Si Si Ti Ti Si Si Si Si Ti Ti Si Si Si Si Ti Ti Si Si Si Si Ti Ti Si Si Si Si Ti Ti Si Si Si Si Ti Ti Si Si Si Si Ti Ti Si Si", "substrate_atoms": 144, "positions_from_the_learned_potential_A": [[-2.35, 2.14, 7.12], [-5.31, 1.3, 7.57], [-10.53, -2.02, 7.67], [-10.52, -4.25, 8.02], [-0.75, 0.16, 8.07], [-12.16, -0.63, 8.29], [-8.76, -1.35, 8.58], [-3.62, 4.29, 8.23], [-3.71, 2.24, 8.55], [-3.5, 0.11, 9.07], [-8.91, -3.32, 9.28], [-1.79, 2.4, 9.61], [-12.4, -0.37, 10.25], [-8.46, -1.07, 10.63], [-3.96, 2.02, 10.85], [-10.45, -0.15, 11.18], [-10.63, -2.19, 11.33], [-8.69, -3.11, 11.42], [-2.02, 2.76, 11.6], [-9.99, -4.66, 11.72], [-6.97, -0.17, 11.88], [-3.51, 4.17, 12.18], [-2.25, 0.74, 12.39], [-11.74, -0.05, 12.76], [-8.9, -2.69, 13.43], [-1.77, 3.02, 13.8], [-7.21, -0.39, 14.01], [-3.75, 3.93, 14.32], [-3.94, 1.91, 14.46], [-2.0, 1.02, 14.58], [-5.23, 0.35, 14.75], [-10.0, -0.54, 14.87], [-10.19, -2.56, 15.01], [-9.95, -4.75, 15.32], [-12.17, -1.65, 15.53], [-8.26, -2.44, 15.9], [-2.2, 1.42, 16.57], [-4.99, 0.63, 16.94], [-10.43, -2.79, 17.15], [-10.18, -4.97, 17.46], [-7.16, -0.49, 17.6], [-11.92, -1.38, 17.72], [-8.45, -2.05, 17.89], [-3.3, 3.57, 18.01], [-3.49, 1.55, 18.15], [-9.95, -0.64, 18.46], [-5.47, 2.46, 18.67], [-1.55, 1.66, 19.04], [-12.12, -0.98, 19.71], [-8.22, -1.77, 20.1], [-3.73, 1.31, 20.31], [-10.2, -0.87, 20.57], [-10.39, -2.88, 20.77], [-5.23, 2.73, 20.85], [-1.76, 2.06, 21.02], [-9.75, -5.34, 21.14], [-3.49, 5.65, 21.29], [-3.28, 3.46, 21.63], [-1.98, 0.06, 21.87], [-11.49, -0.68, 22.21], [-8.63, -3.42, 22.85], [-1.55, 2.34, 23.23], [-3.74, 5.35, 23.45], [-3.52, 3.19, 23.76], [-3.64, 1.18, 24.04], [-1.68, 0.32, 23.98], [-11.7, -0.33, 24.18], [-9.73, -1.24, 24.29], [-9.89, -3.32, 24.43], [-9.7, -5.43, 24.61], [-11.88, -2.4, 24.96], [-4.82, 3.34, 25.4], [-9.05, 2.14, 7.12], [-8.52, -5.2, 7.57], [-3.83, -2.02, 7.67], [-7.31, 2.25, 8.02], [-7.45, 0.16, 8.07], [-5.46, -0.63, 8.29], [-2.06, -1.35, 8.58], [-6.84, -2.22, 8.23], [-6.93, -4.26, 8.55], [-10.2, 0.11, 9.07], [-5.69, 3.19, 9.28], [-8.49, 2.4, 9.61], [-5.7, -0.37, 10.25], [-1.76, -1.07, 10.63], [-7.18, -4.49, 10.85], [-3.75, -0.15, 11.18], [-3.92, -2.19, 11.33], [-5.47, 3.39, 11.42], [-8.72, 2.76, 11.6], [-6.78, 1.84, 11.72], [-0.27, -0.17, 11.88], [-6.73, -2.34, 12.18], [-8.95, 0.74, 12.39], [-5.04, -0.05, 12.76], [-5.68, 3.81, 13.43], [-8.47, 3.02, 13.8], [-3.99, 6.12, 14.01], [-6.96, -2.57, 14.32], [-7.16, -4.6, 14.46], [-8.7, 1.02, 14.58], [-11.94, 0.35, 14.75], [-3.3, -0.54, 14.87], [-6.98, 3.94, 15.01], [-6.73, 1.76, 15.32], [-5.47, -1.65, 15.53], [-5.04, 4.06, 15.9], [-8.9, 1.42, 16.57], [-11.69, 0.63, 16.94], [-7.21, 3.72, 17.15], [-6.96, 1.54, 17.46], [-3.94, 6.02, 17.6], [-5.22, -1.38, 17.72], [-5.23, 4.46, 17.89], [-6.51, -2.94, 18.01], [-10.19, 1.55, 18.15], [-3.25, -0.64, 18.46], [-8.68, -4.05, 18.67], [-8.26, 1.66, 19.04], [-5.41, -0.98, 19.71], [-5.0, 4.74, 20.11], [-10.43, 1.31, 20.3], [-3.47, -0.85, 20.58], [-7.16, 3.63, 20.79], [-8.45, -3.79, 20.83], [-8.44, 2.06, 20.99], [-6.53, 1.16, 21.13], [-6.7, -0.86, 21.25], [-6.45, -3.05, 21.57], [-8.7, 0.05, 21.84], [-4.77, -0.68, 22.2], [-5.44, 3.0, 22.92], [-8.19, 2.27, 23.2], [-6.95, -1.12, 23.37], [-6.64, -3.29, 23.67], [-10.33, 1.2, 24.06], [-8.45, 0.26, 23.88], [-4.97, -0.4, 24.16], [-3.01, -1.24, 24.28], [-6.76, 3.27, 24.47], [-6.61, 0.92, 24.87], [-5.18, -2.35, 24.8], [-7.96, -3.11, 25.25], [-5.78, 4.24, 40.88], [-3.42, 1.26, 40.23], [-9.25, -4.31, 39.88], [-1.46, -0.12, 39.08], [-1.69, 2.43, 38.51], [-3.82, 0.17, 37.71], [-9.67, -5.48, 37.5], [-1.83, -1.16, 36.51], [-2.11, 1.34, 36.18], [-9.19, -4.22, 35.28], [-0.26, -0.06, 34.94], [-1.64, 2.56, 33.99], [-2.51, 0.18, 33.76], [-9.58, -5.33, 32.81], [-4.14, 5.33, 32.47], [-2.05, 1.39, 31.58], [-3.04, -0.98, 31.24], [-0.17, 0.08, 30.26], [-10.27, -3.95, 30.08], [-2.45, 0.33, 29.22], [-2.72, 2.88, 28.65], [-4.04, 5.41, 27.87], [-10.66, -5.0, 27.51], [-2.6, 0.15, 26.82], [-10.74, 0.99, 40.88], [-8.38, -1.99, 40.23], [-4.29, -1.06, 39.88], [-6.42, -3.37, 39.08], [-6.65, -0.82, 38.51], [-8.77, -3.08, 37.71], [-4.71, -2.22, 37.5], [-6.79, -4.42, 36.51], [-7.06, -1.91, 36.18], [-4.23, -0.96, 35.28], [-5.22, -3.32, 34.94], [-6.59, -0.69, 33.99], [-7.47, -3.08, 33.76], [-4.62, -2.08, 32.81], [-9.1, 2.08, 32.47], [-6.99, -1.85, 31.6], [-8.0, -4.22, 31.26], [-5.11, -3.18, 30.25], [-5.3, -0.72, 30.05], [-7.4, -2.9, 29.31], [-7.7, -0.43, 28.6], [-9.02, 2.1, 27.84], [-5.71, -1.83, 27.57], [-7.59, -3.15, 26.89], [-6.52, -0.64, 40.88], [-7.64, 2.89, 40.23], [-3.56, 3.82, 39.88], [-5.69, 1.51, 39.08], [-5.91, 4.05, 38.51], [-8.04, 1.8, 37.71], [-3.97, 2.66, 37.5], [-6.06, 0.46, 36.51], [-6.33, 2.97, 36.18], [-3.49, 3.92, 35.28], [-4.48, 1.56, 34.94], [-5.86, 4.19, 33.99], [-6.73, 1.8, 33.76], [-3.88, 2.8, 32.81], [-4.88, 0.45, 32.47], [-6.27, 3.02, 31.56], [-7.27, 0.65, 31.22], [-4.42, 1.7, 30.24], [-4.55, 4.19, 30.04], [-6.69, 1.92, 29.19], [-3.38, -2.01, 28.65], [-4.82, 0.5, 27.93], [-4.98, 3.02, 27.12], [-6.84, 1.38, 26.66], [-1.56, 2.61, 40.88], [-12.6, -0.36, 40.23], [-8.52, 0.56, 39.88], [-10.64, -1.75, 39.08], [-10.87, 0.8, 38.51], [-3.08, 5.05, 37.71], [-8.93, -0.6, 37.5], [-11.02, -2.79, 36.51], [-11.29, -0.28, 36.18], [-8.45, 0.66, 35.28], [-9.44, -1.69, 34.94], [-10.82, 0.93, 33.99], [-11.69, -1.45, 33.76], [-8.84, -0.45, 32.81], [-9.84, -2.8, 32.47], [-11.22, -0.22, 31.58], [-2.32, 3.91, 31.22], [-9.37, -1.54, 30.29], [-9.52, 0.94, 30.03], [-11.63, -1.25, 29.2], [-8.38, -5.2, 28.7], [-9.79, -2.72, 27.99], [-10.16, -0.24, 27.46], [-11.83, -1.88, 26.69]], "relaxed_positions_A": [[-2.35, 2.14, 7.12], [-5.31, 1.3, 7.57], [-10.53, -2.02, 7.67], [-10.52, -4.25, 8.02], [-0.75, 0.16, 8.07], [-12.16, -0.63, 8.29], [-8.76, -1.35, 8.58], [-3.62, 4.29, 8.23], [-3.71, 2.24, 8.55], [-3.5, 0.11, 9.07], [-8.91, -3.32, 9.28], [-1.79, 2.4, 9.61], [-12.4, -0.37, 10.25], [-8.46, -1.07, 10.63], [-3.96, 2.02, 10.85], [-10.45, -0.15, 11.18], [-10.63, -2.19, 11.33], [-8.69, -3.11, 11.42], [-2.02, 2.76, 11.6], [-9.99, -4.66, 11.72], [-6.97, -0.17, 11.88], [-3.51, 4.17, 12.18], [-2.25, 0.74, 12.39], [-11.74, -0.05, 12.76], [-8.9, -2.69, 13.43], [-1.77, 3.02, 13.8], [-7.21, -0.39, 14.01], [-3.75, 3.93, 14.32], [-3.94, 1.91, 14.46], [-2.0, 1.02, 14.58], [-5.23, 0.35, 14.75], [-10.0, -0.54, 14.87], [-10.19, -2.56, 15.01], [-9.95, -4.75, 15.32], [-12.17, -1.65, 15.53], [-8.26, -2.44, 15.9], [-2.2, 1.42, 16.57], [-4.99, 0.63, 16.94], [-10.43, -2.79, 17.15], [-10.18, -4.97, 17.46], [-7.16, -0.49, 17.6], [-11.92, -1.38, 17.72], [-8.45, -2.05, 17.89], [-3.3, 3.57, 18.01], [-3.49, 1.55, 18.15], [-9.95, -0.64, 18.46], [-5.47, 2.46, 18.67], [-1.55, 1.66, 19.04], [-12.12, -0.98, 19.71], [-8.22, -1.76, 20.08], [-3.72, 1.32, 20.29], [-10.19, -0.87, 20.6], [-10.39, -2.88, 20.73], [-5.22, 2.73, 20.87], [-1.75, 2.07, 21.04], [-9.74, -5.34, 21.14], [-3.49, 5.65, 21.3], [-3.27, 3.46, 21.6], [-1.97, 0.06, 21.84], [-11.48, -0.71, 22.21], [-8.64, -3.36, 22.83], [-1.53, 2.35, 23.21], [-3.73, 5.37, 23.43], [-3.51, 3.2, 23.75], [-3.63, 1.19, 23.97], [-1.67, 0.32, 23.98], [-11.71, -0.31, 24.19], [-9.73, -1.22, 24.3], [-9.89, -3.3, 24.49], [-9.69, -5.41, 24.59], [-11.88, -2.42, 24.95], [-4.8, 3.32, 25.35], [-9.05, 2.14, 7.12], [-8.52, -5.2, 7.57], [-3.83, -2.02, 7.67], [-7.31, 2.25, 8.02], [-7.45, 0.16, 8.07], [-5.46, -0.63, 8.29], [-2.06, -1.35, 8.58], [-6.84, -2.22, 8.23], [-6.93, -4.26, 8.55], [-10.2, 0.11, 9.07], [-5.69, 3.19, 9.28], [-8.49, 2.4, 9.61], [-5.7, -0.37, 10.25], [-1.76, -1.07, 10.63], [-7.18, -4.49, 10.85], [-3.75, -0.15, 11.18], [-3.92, -2.19, 11.33], [-5.47, 3.39, 11.42], [-8.72, 2.76, 11.6], [-6.78, 1.84, 11.72], [-0.27, -0.17, 11.88], [-6.73, -2.34, 12.18], [-8.95, 0.74, 12.39], [-5.04, -0.05, 12.76], [-5.68, 3.81, 13.43], [-8.47, 3.02, 13.8], [-3.99, 6.12, 14.01], [-6.96, -2.57, 14.32], [-7.16, -4.6, 14.46], [-8.7, 1.02, 14.58], [-11.94, 0.35, 14.75], [-3.3, -0.54, 14.87], [-6.98, 3.94, 15.01], [-6.73, 1.76, 15.32], [-5.47, -1.65, 15.53], [-5.04, 4.06, 15.9], [-8.9, 1.42, 16.57], [-11.69, 0.63, 16.94], [-7.21, 3.72, 17.15], [-6.96, 1.54, 17.46], [-3.94, 6.02, 17.6], [-5.22, -1.38, 17.72], [-5.23, 4.46, 17.89], [-6.51, -2.94, 18.01], [-10.19, 1.55, 18.15], [-3.25, -0.64, 18.46], [-8.68, -4.05, 18.67], [-8.26, 1.66, 19.04], [-5.41, -0.98, 19.71], [-4.99, 4.74, 20.09], [-10.43, 1.31, 20.29], [-3.48, -0.85, 20.61], [-7.16, 3.63, 20.75], [-8.45, -3.77, 20.86], [-8.44, 2.06, 21.01], [-6.52, 1.17, 21.1], [-6.7, -0.85, 21.28], [-6.44, -3.03, 21.55], [-8.69, 0.05, 21.83], [-4.77, -0.67, 22.19], [-5.44, 3.04, 22.88], [-8.17, 2.27, 23.18], [-6.95, -1.08, 23.37], [-6.62, -3.28, 23.66], [-10.35, 1.2, 23.94], [-8.45, 0.27, 23.93], [-4.96, -0.38, 24.2], [-2.98, -1.24, 24.24], [-6.75, 3.28, 24.46], [-6.56, 0.97, 24.81], [-5.15, -2.34, 24.74], [-7.92, -3.12, 25.21], [-5.77, 4.31, 40.92], [-3.41, 1.33, 40.27], [-9.25, -4.24, 39.92], [-1.46, -0.05, 39.12], [-1.68, 2.5, 38.55], [-3.81, 0.24, 37.75], [-9.66, -5.41, 37.53], [-1.83, -1.09, 36.55], [-2.1, 1.41, 36.22], [-9.18, -4.15, 35.32], [-0.26, 0.01, 34.98], [-1.63, 2.63, 34.03], [-2.5, 0.25, 33.8], [-9.57, -5.26, 32.85], [-4.13, 5.4, 32.51], [-2.05, 1.45, 31.59], [-3.02, -0.91, 31.25], [-0.17, 0.13, 30.28], [-10.28, -3.92, 30.08], [-2.47, 0.36, 29.21], [-2.75, 2.9, 28.64], [-4.06, 5.46, 27.87], [-10.67, -4.97, 27.52], [-2.65, 0.14, 26.83], [-10.73, 1.06, 40.92], [-8.37, -1.92, 40.27], [-4.29, -0.99, 39.92], [-6.42, -3.3, 39.12], [-6.64, -0.75, 38.55], [-8.77, -3.01, 37.75], [-4.7, -2.15, 37.53], [-6.79, -4.35, 36.55], [-7.06, -1.84, 36.22], [-4.22, -0.89, 35.32], [-5.21, -3.25, 34.98], [-6.59, -0.62, 34.03], [-7.46, -3.01, 33.8], [-4.61, -2.01, 32.85], [-9.09, 2.15, 32.51], [-6.99, -1.81, 31.61], [-7.98, -4.15, 31.26], [-5.11, -3.15, 30.27], [-5.32, -0.69, 30.04], [-7.41, -2.89, 29.28], [-7.69, -0.43, 28.59], [-9.07, 2.12, 27.84], [-5.73, -1.83, 27.57], [-7.64, -3.1, 26.87], [-6.51, -0.57, 40.92], [-7.63, 2.96, 40.27], [-3.55, 3.89, 39.92], [-5.68, 1.58, 39.12], [-5.91, 4.12, 38.55], [-8.03, 1.87, 37.75], [-3.97, 2.73, 37.53], [-6.05, 0.53, 36.55], [-6.32, 3.04, 36.22], [-3.48, 3.98, 35.32], [-4.48, 1.63, 34.98], [-5.85, 4.26, 34.03], [-6.72, 1.87, 33.8], [-3.88, 2.87, 32.85], [-4.87, 0.52, 32.51], [-6.27, 3.07, 31.58], [-7.25, 0.72, 31.23], [-4.44, 1.74, 30.25], [-4.56, 4.24, 30.05], [-6.71, 1.95, 29.15], [-3.36, -2.01, 28.64], [-4.84, 0.54, 27.91], [-5.01, 3.04, 27.08], [-6.86, 1.41, 26.63], [-1.55, 2.68, 40.92], [-12.59, -0.29, 40.27], [-8.51, 0.63, 39.92], [-10.64, -1.68, 39.12], [-10.87, 0.87, 38.55], [-3.07, 5.12, 37.75], [-8.93, -0.53, 37.53], [-11.01, -2.72, 36.55], [-11.28, -0.21, 36.22], [-8.44, 0.73, 35.32], [-9.44, -1.62, 34.98], [-10.81, 1.0, 34.03], [-11.68, -1.38, 33.8], [-8.84, -0.38, 32.85], [-9.83, -2.73, 32.51], [-11.22, -0.18, 31.59], [-2.29, 3.98, 31.24], [-9.38, -1.51, 30.3], [-9.53, 0.97, 30.03], [-11.66, -1.22, 29.18], [-8.37, -5.19, 28.68], [-9.82, -2.69, 27.97], [-10.12, -0.21, 27.42], [-11.86, -1.86, 26.69]], "largest_force_eV_per_A": 0.018}, "run_times": ["structure search with the learned potential PET-MAD and D3 (240 atoms): 374 s on 16 vCPUs (AMD EPYC).", "r²SCAN+rVV10 potentials and edges of a bulk crystal in our DFT code (12 atoms): 13 s on 16 vCPUs (AMD EPYC).", "HSE06 band edges of a bulk crystal in our DFT code (12 atoms): 9 s on 16 vCPUs (AMD EPYC).", "r²SCAN+rVV10 relaxation of a slab in our DFT code, 3 runs (96 to 240 atoms): 106 to 1,222 s each on 16 vCPUs (AMD EPYC, Intel Xeon).", "r²SCAN+rVV10 single point of a slab in our DFT code (240 atoms): 310 s on 60 vCPUs (AMD EPYC).", "r²SCAN+rVV10 single point of a slab in our DFT code, 2 runs (96 to 144 atoms): 79 to 255 s each on 16 vCPUs (AMD EPYC)."]}